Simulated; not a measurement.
{"formula": "Al2GeO5", "space_group": "P-1", "property": "Bader charges", "method": {"name": "r²SCAN, with Bader's analysis of the density", "program": "our DFT code", "known_error": "In our tests on over 100 crystals, our DFT code's and VASP's mean charges of an element differed by 0.01 e in the median, and by about 0.3 e at most, in perchlorates, where our DFT code's match a calculation with all the electrons."}, "notes": ["Sites are numbered by element in the order of the structure's list, and are given only where an element's atoms differ by 0.05 e or more.", "A Bader charge is not an oxidation state: in a salt it's usually smaller, and in an alloy it also counts how the atoms share the space.", "Our own script averages the atoms' charges, and gives any maximum of the density on a bond between two like atoms of a non-metal or metalloid to those atoms.", "The remaining notes are on the crystal's structure and ground state.", "The gap in r²SCAN is typically 20 to 30% too narrow, by our tests."], "structure": {"cell": {"a": 5.641, "b": 7.262, "c": 8.03, "alpha": 73.91, "beta": 89.86, "gamma": 78.86}, "sites": [["Al", "2i", 0.0446, 0.3177, 0.2971], ["Al", "2i", 0.1409, 0.9025, 0.3898], ["Al", "2i", 0.3392, 0.1078, 0.0885], ["Al", "2i", 0.4484, 0.7083, 0.6974], ["Ge", "2i", 0.2059, 0.7015, 0.066], ["Ge", "2i", 0.309, 0.2944, 0.6679], ["O", "2i", 0.048, 0.2918, 0.0597], ["O", "2i", 0.0583, 0.2833, 0.5475], ["O", "2i", 0.1367, 0.8826, 0.631], ["O", "2i", 0.1639, 0.8989, 0.159], ["O", "2i", 0.2519, 0.5117, 0.7326], ["O", "2i", 0.258, 0.4882, 0.2438], ["O", "2i", 0.3215, 0.1185, 0.3183], ["O", "2i", 0.3732, 0.1029, 0.8625], ["O", "2i", 0.4425, 0.7256, 0.4607], ["O", "2i", 0.4465, 0.7171, 0.9284]], "relaxed_in": "r²SCAN", "starting_structure": "a guess, made by putting other elements into another crystal's structure, and relaxing or resizing it with learned potentials"}, "values": {"mean_charges_e": {"Al": 2.6, "Ge": 2.51, "O": -1.54}, "charges_of_unlike_sites_e": {"O1": -1.49, "O2": -1.49, "O3": -1.71, "O4": -1.51, "O5": -1.5, "O6": -1.5, "O7": -1.71, "O8": -1.51, "O9": -1.5, "O10": -1.5}, "mean_basin_volumes_Å3": {"Al": 3.2, "Ge": 7.5, "O": 12.7}}, "ground_state": {"method": "r²SCAN", "program": "our DFT code", "energy_above_hull_meV_per_atom": 0, "magnetic_order": "none"}, "run_times": {"this_property": ["Our DFT code, r²SCAN single point with Bader charges (32 atoms, 140 k-points): 19 s on 16 vCPUs (AMD EPYC)."]}}